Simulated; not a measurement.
{"formula": "Eu3UO6", "space_group": "R-3", "property": "band gap", "method": {"name": "HSE06, without phonons or spin–orbit coupling", "program": "dft", "known_error": "In our tests HSE06 and r²SCAN disagreed on which magnets are half-metals, as on Co₂MnSi and Co₂FeSi, and we have no test of one spin's gap against measurement."}, "notes": ["HSE06 exaggerates a metal's splitting of the spins, and can make a half-metal of one that really has no such gap, or no moments.", "The calculation keeps the crystal's symmetry, so it could miss a gap that needs orbitals or charges to order, or atoms to pair.", "The remaining notes are on the crystal's structure and ground state.", "r²SCAN can make the volume of a compound of divalent Eu 5% too small.", "A partly filled 5f shell has several states in r²SCAN, and a calculation can end in one that is up to 0.1 eV per atom above the lowest, with another gap and another ranking of the magnetic orders.", "The ground state's moments on uranium are the spins alone, without the orbital moments that spin–orbit coupling brings. The real moments on uranium, and their order, may be quite different, or they may vanish.", "r²SCAN can give a metal moments that are too large, or that the real one lacks, and can choose the wrong order."], "caution": "Some of these results are doubtful; see the notes after them.", "values": {"band_gap_eV": 0.0, "gap_of_one_spin_eV": 5.76}, "structure": {"cell": {"a": 9.955, "c": 11.733}, "sites": [["Eu", "18f", 0.0375, 0.2663, 0.2113], ["U", "3a", 0, 0, 0], ["U", "3b", 0, 0, 0.5], ["O", "18f", 0.0259, 0.1803, 0.8839], ["O", "18f", 0.0291, 0.2013, 0.4066]], "relaxed_in": "r²SCAN", "starting_structure": "a guess, made by putting other elements into another crystal's structure, and relaxing or resizing it with learned potentials"}, "ground_state": {"method": "r²SCAN", "program": "dft", "energy_above_hull_meV_per_atom": 0, "band_gap_eV": 0.0, "band_gap_with_spin_orbit_eV": 0.0, "magnetic_order": "ferrimagnetic", "kind_of_order_is_decided_in_this_method": false}, "notes_on_the_results": {"notes": ["It is a half-metal in HSE06: the minority spin has a gap of 5.76 eV, with the Fermi level about 3.7 eV above the gap's lower edge.", "The moments change markedly in HSE06: one on U is 0.92 μB and has turned over, against 0.82 μB in r²SCAN.", "In r²SCAN it is a half-metal too.", "The remaining notes are on the crystal's structure and ground state.", "Learned potentials relaxed some other structures of this formula and put them higher, and DFT didn't calculate them, so one may still be lower.", "The magnetic order is undecided, since the lowest states are too close to rank with confidence.", "r²SCAN puts europium's filled 4f states too high, which often closes a gap, and then makes its magnetic order unreliable. In that functional the crystal's electrons nearly fill whole bands, so the real one may well be a semiconductor. r²SCAN puts the filled 5f levels of uranium too high and the empty ones too low, which can close a gap, and then makes its magnetic order unreliable. Such salts are usually insulators, so the real crystal may well have a gap."]}, "run_times": {"this_property": ["HSE06 single point with band energies (20 atoms, 54 k-points, bands at 7 k-points, spin-polarised): 54 min on 16 vCPUs (Intel Xeon).", "HSE06 single point with band energies (20 atoms, 54 k-points, bands at 7 k-points, spin-polarised): 15 min on 32 vCPUs (Intel Xeon).", "PBEsol+U single point, 3 runs (20 atoms, 3×3×3 k-mesh, spin-polarised): 88 s to 12 min each on 4 vCPUs (Intel Xeon), summing to 16 min.", "PBEsol+U single point, 2 runs (20 atoms, 3×3×3 k-mesh, spin-polarised): 4.6 to 6.2 min each on 16 vCPUs (Intel Xeon).", "PBEsol+U search for the lowest filling of the orbitals (20 atoms, 3×3×3 k-mesh, spin-polarised, light settings): 9.1 min on 16 vCPUs (Intel Xeon).", "PBEsol+U single point, with its SCF unconverged, 4 runs (20 atoms, 3×3×3 k-mesh, spin-polarised): 6.8 to 13 min each on 4 vCPUs (Intel Xeon), summing to 39 min.", "Together these used 31 vCPU-hours."]}}